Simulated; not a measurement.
{"formula": "Fr2PbCl6", "space_group": "Fm-3m", "property": "effective masses", "method": {"name": "r²SCAN+rVV10 without spin–orbit coupling or phonons, as the bare bands' conductivity masses, averaged over each edge's carriers at 300 K", "program": "The DFT code and BoltzTraP2 26.3.1", "known_error": "In our tests against HSE06 with spin–orbit coupling, r²SCAN's mean masses were 8% off for the electrons of 12 semiconductors and 13% off for the holes of nine, which were mostly too light."}, "notes": ["The distance to the next band is the least at one k-point, among the states within 0.1 eV of the edge.", "Spin–orbit coupling splits a degenerate valence top, and in our tests on nine cubic crystals made the holes' density-of-states mass 1.8 times lighter.", "The remaining notes are on the crystal's structure and ground state.", "Nearly all the compounds of Fr from which the hull is built are copies of like elements' compounds, so a missing competing phase is likelier than usual.", "The gap of a halide in r²SCAN+rVV10 is typically 25 to 35% too narrow, by our tests."], "values": {"electron_mass_mₑ": 0.55, "electron_density_of_states_mass_mₑ": 0.52, "effective_density_of_conduction_states_at_300_K_per_cm3": 9.5e+18, "conduction_bottom_at": "Γ", "distance_to_the_next_conduction_band_eV": 4.93, "hole_mass_mₑ": 3.0, "hole_density_of_states_mass_mₑ": 10, "effective_density_of_valence_states_at_300_K_per_cm3": 8.2e+20, "valence_top_at": "Γ", "distance_to_the_next_valence_band_eV": 0.0}, "structure": {"cell": {"a": 10.496}, "sites": [["Fr", "8c", 0.25, 0.25, 0.25], ["Pb", "4a", 0, 0, 0], ["Cl", "24e", 0.2426, 0, 0]], "relaxed_in": "r²SCAN+rVV10", "starting_structure": "a guess, made by putting other elements into another crystal's structure, with its cell estimated from like compounds, by learned potentials and a fit to DFT's volumes"}, "ground_state": {"method": "r²SCAN+rVV10", "program": "dft", "energy_above_hull_meV_per_atom": 0, "magnetic_order": "none"}, "notes_on_the_results": {"notes": ["Three bands meet at the valence top, to within 5 meV."]}, "run_times": {"this_property": ["r²SCAN+rVV10 single point with band energies, 3 runs (9 atoms, 3×3×3 k-mesh): from 18 s (bands at 3 k-points) to 22 s (bands at 1 k-point) on 4 vCPUs (Intel Xeon), summing to 59 s.", "r²SCAN+rVV10 single point with band energies, 4 runs (9 atoms, 3×3×3 k-mesh): from 12 s (bands at 320 k-points) to 19 s (bands at 157 k-points) on 16 vCPUs, summing to 58 s.", "BoltzTraP2, band interpolation and Boltzmann transport (9 atoms, 9 bands, 232 irreducible k-points): 10 s on 4 vCPUs (Intel Xeon).", "Together these used 20 vCPU-minutes."]}}